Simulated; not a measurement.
{"property": "segregation of a dopant, solute or vacancy to a planar fault", "host": "AlSb", "host_structure": "zinc-blende", "fault": "intrinsic stacking fault on (1 1 1)", "guest": "C on a site of Sb, at a charge of −1", "series": ["Guests on sites of Sb at the intrinsic stacking fault on (1 1 1) in zinc-blende AlSb"], "definition": "A segregation energy is that of the cell with the guest at a site, less that with it at the reference, 13.8 Å from the fault's middle. A negative one means that the fault binds the guest. The cell has a uniform background of opposite charge, and no free carriers. The record is for this charge alone, which needn't be the stable one. The fault is polar: in r²SCAN an electron's potential energy steps by +0.005 eV across it, as the height rises towards the cation face. So a negative guest lies 0.005 eV higher anywhere above the fault, until free carriers screen the step. Its energies are shifted to count from the crystal on the other side, with the repeated cell's own field taken out. Every method takes r²SCAN's step, so they agree more than they otherwise would. ", "method": "r²SCAN in VASP 6.6.1, with plane waves and PAW, in a fixed periodic cell of 192 sites, in which the faults lie 29 Å apart and the guest 15.1 Å from its images. The learned potential PET-MAD, which knows no charge, relaxed 20 starts, with the guest or its neighbours pushed off each site. r²SCAN relaxed every atom, from each ideal site, shaken and without symmetry. It took the PAW files Sb_GW, Al and C, and our own optimiser moved the atoms. Any Bader charges are critic2's, on VASP's grid, and any moments are within the PAW spheres. The plane waves had a cutoff of 500 eV, with Gaussian smearing of 0.01 eV, and energies are taken to zero width. The k-mesh was 2×2×1, shifted off Γ. Each final structure was run with and without spin, unless it had closed shells and a gap of over 0.4 eV, and the lower state kept. HSE06 and PBEsol repeated the main sites as single points on r²SCAN's structures, at 500 and 500 eV. The structures were scaled by 0.998 for PBEsol, which brings the pure host to that functional's own volume. HSE06 began from r²SCAN's spin, at the one k-point (¼, ¼, ¼) and with a coarser grid for the orbitals, and its energies add r²SCAN's change from those to its own mesh and grid. There is no spin–orbit coupling, and no vibration or temperature. Neighbours are listed out to 3.26 Å, or to 1.22 times the nearest one's distance if that is more. The clean fault's and the perfect crystal's values are from smaller cells, with their own meshes and cutoffs. VASP's warning BRMIX is harmless where it comes from starting a charged cell with neutral atoms' densities.", "known_errors": "No segregation energy has been checked against a measurement. Wider or longer cells moved ten guests' energies by 0.003 eV (3%) on average, and at most by 0.019. A search with about three times the starts, and harder shakes, changed one of 32 cases drawn at random by over 0.01 eV: an interstitial H, by 0.08. None of those guests had a lone pair. Any checks and tests that are quoted were made in another program, our DFT code, on like cells. On 33 cases in semiconductors, the two programs' segregation energies differed on average by 0.005 eV (2%) in r²SCAN and 0.004 (2%) in HSE06, and at most by 0.04 of 1.5 eV.", "segregation_energy_on_the_site_nearest_the_fault's_middle_eV": {"r2SCAN": 0.057, "HSE06": 0.032, "PBEsol": 0.034}, "agreement": "The methods agree on the sign. They span 0.025, or 61% of their mean size.", "lowest_site_near_the_fault": {"height_ang": -4.03, "segregation_energy_eV": {"r2SCAN": 0.02, "HSE06": 0.01, "PBEsol": 0.012}}, "sites": [{"height_ang": -0.45, "segregation_energy_eV": {"r2SCAN": 0.057, "HSE06": 0.032, "PBEsol": 0.034}, "r2SCAN": {"without_the_guest": {"stacking": "hexagonal", "neighbours_ang": "3 Al at 2.679, 1 Al at 2.688"}, "neighbours_ang": "4 Al at 2.045", "move_off_the_site_ang": 0.01, "bader_charge_e": -2.8, "gap_on_a_mesh_that_misses_the_band_edges_eV": 1.56}}, {"height_ang": 3.14, "segregation_energy_eV": {"r2SCAN": 0.048, "HSE06": 0.03, "PBEsol": 0.027}, "r2SCAN": {"without_the_guest": {"stacking": "hexagonal", "neighbours_ang": "3 Al at 2.677, 1 Al at 2.688"}, "neighbours_ang": "3 Al at 2.044, 1 Al at 2.050", "move_off_the_site_ang": 0.01, "bader_charge_e": -2.8, "gap_on_a_mesh_that_misses_the_band_edges_eV": 1.58}}, {"height_ang": -4.03, "segregation_energy_eV": {"r2SCAN": 0.02, "HSE06": 0.01, "PBEsol": 0.012}, "r2SCAN": {"without_the_guest": {"stacking": "cubic", "neighbours_ang": "4 Al at 2.678"}, "neighbours_ang": "1 Al at 2.041, 3 Al at 2.046", "move_off_the_site_ang": 0.0, "bader_charge_e": -2.8, "gap_on_a_mesh_that_misses_the_band_edges_eV": 1.58}}, {"height_ang": -11.17, "segregation_energy_eV": {"r2SCAN": 0.001}, "r2SCAN": {"without_the_guest": {"stacking": "cubic", "neighbours_ang": "4 Al at 2.676"}, "neighbours_ang": "2 Al at 2.044, 2 Al at 2.047", "move_off_the_site_ang": 0.0, "bader_charge_e": -2.8, "gap_on_a_mesh_that_misses_the_band_edges_eV": 1.6}}, {"height_ang": 13.84, "role": "the reference", "stands_at_eV": 0.005, "r2SCAN": {"without_the_guest": {"stacking": "cubic", "neighbours_ang": "4 Al at 2.676"}, "neighbours_ang": "2 Al at 2.045, 2 Al at 2.048", "move_off_the_site_ang": 0.01, "bader_charge_e": -2.8, "gap_on_a_mesh_that_misses_the_band_edges_eV": 1.61}}], "clean_fault_r2SCAN": {"energy_mJ_per_m2": 29.4, "expansion_along_the_normal_ang": 0.032, "volume_for_each_site_ang3": 29.55}, "perfect_crystal_r2SCAN": {"space_group": "F-43m (216)", "unstrained_cell_to_which_the_indices_refer": {"a_ang": 6.181, "b_ang": 6.181, "c_ang": 6.181, "alpha": 90.0, "beta": 90.0, "gamma": 90.0}, "bulk_modulus_at_fixed_shape_and_sites_GPa": 56, "unstrained_gap_on_its_own_denser_mesh_eV": 1.49}, "structures_r2SCAN": {"about": "The atoms are those nearest the guest, in Å from it, with z along the fault's normal.", "cell_ang": [[13.112, -7.57, 0.0], [0.0, 15.14, 0.0], [0.0, 0.0, 28.58]], "at_a_height_of_-0.45_ang": ["C 0.000 0.000 0.000", "Al 1.670 0.964 0.678", "Al 0.000 -1.929 0.678", "Al -1.670 0.964 0.678", "Al 0.000 0.000 -2.048", "Sb -2.104 1.215 3.424", "Sb 2.105 1.215 3.424", "Sb 0.001 -2.430 3.424", "Sb 2.107 3.634 0.007", "Sb 4.201 0.008 0.007", "Sb -2.094 -3.642 0.007", "Sb 2.093 -3.643 0.007", "Sb -4.201 0.008 0.006", "Sb -2.108 3.634 0.007", "Sb 2.085 1.204 -3.446", "Sb 0.000 -2.408 -3.446", "Sb -2.086 1.204 -3.446", "Al 0.001 0.000 4.521"], "at_the_reference": ["C 0.000 0.000 0.000", "Al 0.000 0.001 -2.043", "Al -1.672 -0.966 0.679", "Al 0.000 1.932 0.679", "Al 1.673 -0.965 0.679", "Sb 0.000 -2.405 -3.423", "Sb 2.083 1.203 -3.423", "Sb -2.083 1.203 -3.423", "Sb -2.112 -1.218 3.406", "Sb 0.000 2.440 3.405", "Sb 2.112 -1.218 3.406", "Sb 4.205 -0.015 0.020", "Sb -2.116 -3.634 0.020", "Sb 2.116 -3.634 0.020", "Sb -4.205 -0.015 0.020", "Sb 2.089 3.650 0.020", "Sb -2.090 3.650 0.020"]}, "run_times": ["r²SCAN relaxation of the perfect crystal, in VASP (2 atoms): 139 s on 16 vCPUs (AMD EPYC).", "r²SCAN relaxation of a fault, with single points of it and of the perfect crystal, in VASP, 2 runs (16 to 28 atoms): 606 to 911 s each on 32 vCPUs (AMD EPYC, Intel Xeon).", "a search of a guest's sites and forms on the learned potential PET-MAD (192 atoms): 79 s on 16 vCPUs (Intel Xeon).", "r²SCAN runs of the wide cell without a guest, in VASP, 2 runs (192 atoms): 1,900 to 4,555 s each on 32 vCPUs (AMD EPYC).", "r²SCAN relaxation and single point of a guest at one site, in VASP, 5 runs (192 atoms): 8,914 to 14,973 s each on 32 vCPUs (AMD EPYC, Intel Xeon).", "HSE06 single points on r²SCAN's structures, in VASP, 4 runs (192 atoms): 3,295 to 4,830 s each on 32 vCPUs (AMD EPYC).", "PBEsol search for the perfect crystal's volume, in VASP (2 atoms): 26 s on 16 vCPUs (AMD EPYC).", "PBEsol single points on r²SCAN's structures, in VASP, 4 runs (192 atoms): 993 to 1,879 s each on 32 vCPUs (AMD EPYC)."]}